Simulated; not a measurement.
{"series": "Adsorption of OHx on bare monoclinic HfO₂(001)", "what_changes": "the number of H", "about": "These values are gathered from the members' own records, and the series may have further members that aren't given here. A pair of members is compared in the methods that have both. The methods disagree on it if two put it in opposite orders, each by more than any stated margin, and it's otherwise too close to tell if one is within that margin. Signs are counted likewise. A percentage is null where the mean size is within the margin. Agreement between methods doesn't show that they're right.", "quantities": [{"quantity": "adsorption energy, in eV", "methods_and_checks": ["Plane-wave PAW DFT, with one adsorbate in a periodic slab's cell. A learned potential proposed the poses, r²SCAN+rVV10 relaxed the best, and the other functionals took its lowest structure, which they relaxed again on metals and left as it was elsewhere, so another form may be lower in them. Each value is for the lowest structure found in which the adsorbate stays whole, counted from the clean slab and the free adsorbate, and is negative for binding. A member that reacted in every start, or in effect in its lowest structure, is missing. Reactions weren't searched for and no barrier was calculated, so a member with no remark on a lower product may be only metastable too. Members can also differ in their cell, as each one's coverage shows, and unlike surfaces in their slab's thickness and in how fully they're ended."], "members": [{"member": "O", "note": "0.9 per nm²; O bonded to the surface's Hf at 2.09 Å; counted from a metastable form of the clean slab; its class is unchecked against measurements", "r²SCAN+rVV10": -3.0, "rev-vdW-DF2": -3.22, "RPBE-D3": -2.74, "HSE06-D3": -2.82, "ωB97M-V": -2.88}, {"member": "OH", "note": "0.9 per nm²; O bonded to the surface's Hf at 2.12 Å, with 1 Hf–O bond of the slab opened; counted from a metastable form of the clean slab; its class is unchecked against measurements", "r²SCAN+rVV10": -2.79, "rev-vdW-DF2": -2.67, "RPBE-D3": -2.28, "HSE06-D3": -2.58, "ωB97M-V": -2.56}, {"member": "H2O", "note": "0.9 per nm²; O bonded to the surface's Hf at 2.30 Å, hydrogen-bonded; counted from a metastable form of the clean slab; the search also met a lower product of a reaction, at -2.58 eV in r²SCAN+rVV10", "r²SCAN+rVV10": -1.64, "rev-vdW-DF2": -1.41, "RPBE-D3": -1.13, "HSE06-D3": -1.51, "ωB97M-V": -1.61}], "agreement": {"margin": 0.05, "all methods": {"on_each_member's_sign": {"agree": 3, "disagree": 0}, "on_each_pair's_order": {"agree": 3, "disagree": 0}}, "rev-vdW-DF2 against r²SCAN+rVV10": {"on_each_member's_sign": {"agree": 3, "disagree": 0}, "on_each_pair's_order": {"agree": 3, "disagree": 0}, "mean_difference": 0.0433, "mean_absolute_difference_as_percent_of_the_mean_size": 7.7, "mean_absolute_difference_in_changes_between_members_as_percent_of_their_mean_size": 33.1}, "RPBE-D3 against r²SCAN+rVV10": {"on_each_member's_sign": {"agree": 3, "disagree": 0}, "on_each_pair's_order": {"agree": 3, "disagree": 0}, "mean_difference": 0.427, "mean_absolute_difference_as_percent_of_the_mean_size": 17.2, "mean_absolute_difference_in_changes_between_members_as_percent_of_their_mean_size": 18.4}, "HSE06-D3 against r²SCAN+rVV10": {"on_each_member's_sign": {"agree": 3, "disagree": 0}, "on_each_pair's_order": {"agree": 3, "disagree": 0}, "mean_difference": 0.173, "mean_absolute_difference_as_percent_of_the_mean_size": 7.0, "mean_absolute_difference_in_changes_between_members_as_percent_of_their_mean_size": 5.9}, "ωB97M-V against r²SCAN+rVV10": {"on_each_member's_sign": {"agree": 3, "disagree": 0}, "on_each_pair's_order": {"agree": 3, "disagree": 0}, "mean_difference": 0.127, "mean_absolute_difference_as_percent_of_the_mean_size": 5.1, "mean_absolute_difference_in_changes_between_members_as_percent_of_their_mean_size": 14.7}}}]}